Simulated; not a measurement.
{"formula": "RaAc2MnS5", "space_group": "I4/mcm", "property": "orbital make-up of the electronic states", "method": {"name": "r²SCAN+rVV10, with Löwdin's projections of the states", "program": "our DFT code", "known_error": "In our tests on 61 crystals, our DFT code and VASP agreed within 0.05 eV on a centre and 1 point on a share nine times in ten, but another choice of orbitals often changes a share by 10 to 60% of itself, and typically moves a centre by 0.1 eV, or by 0.3 for an early metal's d and 0.7 for a metal's p."}, "notes": ["Our DFT code projects the states on free atoms' orbitals, made orthogonal by Löwdin's method, and our own script averages over energy, so counts and shares are approximate.", "A shell's centre is the mean energy of the middle 80% of its filled states, over all its element's atoms, and its marks are the means around their 10% and 90% points. Its count includes its share of the bonds, so a formally empty shell has one too.", "Energies are from the valence-band top, and states are counted down to −12 eV, or −17 for Ac 6d and S 3p. A shell may have gaps between its marks, so its centre is a mean and needn't be a level. Weight in a distant band can pull a mark far out, and the centre too.", "The shares of the highest filled and the lowest empty state are means over any states that are degenerate with them. Those within 0.3 eV can differ, since a flatter band nearby can outweigh that state.", "The rest of the states lies in shells that aren't named, such as most elements' outer s, or in no orbital, as between the atoms. Most metals' empty p shells aren't projected on, so their neighbours' counts and shares take in part of that weight.", "The empty d shell of Ra is projected on for the shares, and not for the counts.", "The d shells of Ra and Ac are wide enough to take in part of the neighbours' states, so their weight in the filled states can be too high.", "The f shell of Ac is empty in the free atom, so its count is mixed in from other states, and its weight in the filled states depends much on the projection.", "r²SCAN puts the empty f levels of Ac too low, so their share of the lowest empty states can be too high.", "The values leave out spin–orbit coupling.", "The remaining notes are on the crystal's structure and ground state.", "Nearly all the compounds of Ra from which the hull is built are copies of like elements' compounds, so a missing competing phase is likelier than usual.", "Without a U, the gap in r²SCAN+rVV10 of a compound with moments on an open d shell can be several times too narrow.", "r²SCAN+rVV10 can choose the wrong magnetic order, or give one to a crystal that really has none."], "structure": {"cell": {"a": 8.242, "c": 13.944}, "sites": [["Ra", "4a", 0, 0, 0.25], ["Mn", "4b", 0, 0.5, 0.25], ["Ac", "8h", 0.1625, 0.6625, 0], ["S", "4c", 0, 0, 0], ["S", "16l", 0.1494, 0.6494, 0.3627]], "relaxed_in": "r²SCAN+rVV10", "starting_structure": "a guess, made by putting other elements into another crystal's structure, with its cell estimated from like compounds, by learned potentials and a fit to DFT's volumes"}, "values": {"filled_shells": {"Mn 3d": {"electrons_per_atom": 5.4, "centre_eV": -2.45, "lower_mark_eV": -3.8, "upper_mark_eV": -0.4}, "Ac 6d": {"electrons_per_atom": 1.8, "centre_eV": null, "lower_mark_eV": null, "upper_mark_eV": -1.3}, "Ac 5f": {"electrons_per_atom": 0.5, "centre_eV": -2.79, "lower_mark_eV": -10.3, "upper_mark_eV": -0.8}, "S 3p": {"electrons_per_atom": 4.9, "centre_eV": -2.27, "lower_mark_eV": -3.8, "upper_mark_eV": -0.8}}, "shares_within_0.3_eV_of_the_valence_band_top_percent": {"S 3p": 57, "Mn 3d": 31, "Ac 6d": 4, "Ac 5f": 2, "Ra 6d": 1, "the rest": 4}, "shares_within_0.3_eV_of_the_conduction_band_bottom_percent": {"Ac 6d": 48, "Mn 3d": 27, "Ra 6d": 6, "S 3p": 6, "Ac 5f": 4, "the rest": 8}, "shares_of_the_highest_filled_state_percent": {"S 3p": 63, "Mn 3d": 26, "Ac 6d": 4, "Ra 6d": 2, "Ac 5f": 2, "the rest": 3}, "shares_of_the_lowest_empty_state_percent": {"Ac 6d": 68, "Mn 3d": 10, "Ra 6d": 8, "Ac 5f": 4, "S 3p": 1, "the rest": 9}}, "ground_state": {"method": "r²SCAN+rVV10", "program": "our DFT code", "energy_above_hull_meV_per_atom": 0, "magnetic_order": "antiferromagnetic"}, "notes_on_the_results": {"notes": ["Part of Ac 6d lies far down, among the s bands, which pull its lower mark down to −12.5 eV, and can pull its centre too, which comes out at −4.40 eV, so neither is given as a value."]}, "run_times": {"this_property": ["Our DFT code, r²SCAN+rVV10 single point with density of states, 2 runs (18 atoms, 4×4×4 k-mesh, 8×8×8 k-mesh for the density of states, spin-polarised): 4.2 to 4.4 min each on 16 vCPUs (Intel Xeon).", "Of these, the runs added for the analysis of the shells (methods run: r²SCAN+rVV10) used 68 vCPU-minutes.", "Of these, the runs added for the analysis of the band edges (methods run: r²SCAN+rVV10) used 70 vCPU-minutes.", "A calculation may also rest on runs that weren't added for it."]}}